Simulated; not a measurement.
{"formula": "V11Ir", "space_group": "Immm", "property": "plasma frequency and Fermi velocity", "method": {"name": "r²SCAN", "program": "The DFT code and BoltzTraP2 26.3.1", "known_error": "In our tests on 28 metals, its plasma frequencies missed the measured ones by 13% in the median and were mostly too high, most of all in the magnets Fe and FeSn, at 1.7 and 2.6 times the measured."}, "notes": ["BoltzTraP2 interpolated the bands from 4232 irreducible k-points. The sums over the Fermi surface are at 300 K, without spin–orbit coupling. The plasma frequency is Drude's, unscreened. All electrons are taken to have one mean free path λ, which isn't calculated. Correlations that make electrons heavier are left out."], "values": {"plasma_frequency_eV": 5.61, "rms_fermi_velocity_1e5_m_per_s": 3.7, "resistivity_times_mean_free_path_1e-16_ohm_m2": 6.28, "lowest_plasma_frequency_eV": 4.99, "highest_plasma_frequency_eV": 6.38, "resistivity_times_mean_free_path_along_best_axis_1e-16_ohm_m2": 5.1, "resistivity_times_mean_free_path_along_worst_axis_1e-16_ohm_m2": 7.37}, "structure": {"cell": {"a": 4.243, "b": 5.963, "c": 12.542}, "sites": [["V", "2a", 0, 0, 0], ["V", "4h", 0, 0.2542, 0.5], ["V", "4i", 0, 0, 0.3315], ["V", "4j", 0.5, 0, 0.1653], ["V", "8l", 0, 0.2477, 0.1682], ["Ir", "2d", 0.5, 0, 0.5]], "relaxed_in": "r²SCAN", "starting_structure": "a guess, made by putting other elements into another crystal's structure, and relaxing or resizing it with learned potentials"}, "ground_state": {"method": "r²SCAN", "program": "dft", "energy_above_hull_meV_per_atom": 0, "magnetic_order": "none"}, "notes_on_the_results": {"notes": ["The plasma frequency is 6.38 eV along b, 5.38 along c and 4.99 along a, with a root mean square of 5.61. On their own k-mesh, these sums have 1.16 states per eV and atom at the Fermi level.", "The resistivity times λ is 5.10 × 10⁻¹⁶ Ω m² along b, 6.86 along c and 7.37 along a, with a harmonic mean of 6.28."]}, "run_times": {"this_property": ["r²SCAN single point with band energies, 13 runs (12 atoms, 320 k-points): from 7 s (bands at 93 k-points) to 36 s (bands at 1,058 k-points) on 16 vCPUs (AMD EPYC), summing to 4.8 min.", "BoltzTraP2, band interpolation and Boltzmann transport, 4 runs (12 atoms, 13 bands): from 6 s (221 irreducible k-points) to 20 s (1,513 irreducible k-points) on 4 vCPUs (AMD EPYC), summing to 44 s.", "BoltzTraP2, band interpolation and Boltzmann transport (12 atoms, 13 bands, 4,232 irreducible k-points): 63 s on 32 vCPUs (AMD EPYC).", "Together these used 1.9 vCPU-hours."]}}